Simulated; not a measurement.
{"formula": "Sr2Sb2O2Te3", "space_group": "C2/m", "property": "effective masses", "method": {"name": "r²SCAN+rVV10 without spin–orbit coupling or phonons, as the bare bands' conductivity masses, averaged over each edge's carriers at 300 K", "program": "The DFT code and BoltzTraP2 26.3.1", "known_error": "In our tests against HSE06 with spin–orbit coupling, r²SCAN's mean masses were 8% off for the electrons of 12 semiconductors and 13% off for the holes of nine, which were mostly too light."}, "notes": ["A carrier's mass is the harmonic mean over directions.", "The distance to the next band is the least at one k-point, among the states within 0.1 eV of the edge.", "Spin–orbit coupling on its heavy atoms can change the masses markedly.", "Coordinates of k are in the reciprocal axes of the conventional cell.", "The remaining notes are on the crystal's structure and ground state.", "Without spin–orbit coupling, a narrow gap in r²SCAN+rVV10 of a compound of Sb, Te, Hg or Tl can be too wide as well as too narrow."], "structure": {"cell": {"a": 13.977, "b": 4.225, "c": 9.596, "beta": 121.16}, "sites": [["Sr", "4i", 0.1167, 0, 0.4064], ["Sb", "4i", 0.3103, 0, 0.8535], ["O", "4i", 0.3122, 0, 0.6483], ["Te", "2a", 0, 0, 0], ["Te", "4i", 0.3706, 0, 0.2849]], "relaxed_in": "r²SCAN+rVV10", "starting_structure": "a guess, made by putting other elements into another crystal's structure, and relaxing or resizing it with learned potentials"}, "values": {"electron_mass_mₑ": 0.32, "electron_masses_by_direction_mₑ": {"at 11° from the normal to the bc plane": 0.16, "along b": 0.36, "at 11° from c": 20}, "electron_density_of_states_mass_mₑ": 1.4, "effective_density_of_conduction_states_at_300_K_per_cm3": 4.3e+19, "conduction_bottom_at": "zone-boundary point k = (0.5, 0.5, 0)", "distance_to_the_next_conduction_band_eV": 1.03, "hole_mass_mₑ": 0.25, "hole_masses_by_direction_mₑ": {"at 11° from the normal to the bc plane": 0.14, "along b": 0.26, "at 11° from c": 0.86}, "hole_density_of_states_mass_mₑ": 0.32, "effective_density_of_valence_states_at_300_K_per_cm3": 4.5e+18, "valence_top_at": "zone-boundary point k = (1, 0, 0)", "distance_to_the_next_valence_band_eV": 1.39}, "ground_state": {"method": "r²SCAN+rVV10", "program": "dft", "energy_above_hull_meV_per_atom": 0, "magnetic_order": "none"}, "run_times": {"this_property": ["r²SCAN+rVV10 single point with band energies, 6 runs (9 atoms, 108 k-points): from 8 s (bands at 69 k-points) to 19 s (bands at 266 k-points) on 16 vCPUs (AMD EPYC), summing to 75 s.", "BoltzTraP2, band interpolation and Boltzmann transport (9 atoms, 2 bands, 660 irreducible k-points): 27 s on 4 vCPUs (AMD EPYC).", "Together these used 22 vCPU-minutes."]}}